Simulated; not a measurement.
{"material": "Cmcm NaAlF₄(010) on R-3c Fe₂O₃(01-12)", "family": "junctions of semiconductors and insulators", "design": {"substrate": "Fe2O3", "film": "NaAlF4", "fit": 1}, "method": "One abrupt interface between two stoichiometric slabs in vacuum, at 0 K, with the film strained to the substrate. Indices are on the axes of each space group's standard setting. Each crystal was relaxed beforehand in r²SCAN+rVV10 in VASP. The learned potential PET-MAD ranked its faces and endings, and with D3 chose the arrangement, and but for magnetic metals and some other magnets set the film's thinning and inner displacements and each slab's far face, which DFT holds as they are. r²SCAN+rVV10 in our DFT code (PAW, 480 eV, dipole correction) relaxed up to 6 Å on each side of the interface, and the same atoms of each slab alone, for up to three pairs of endings. The values are those of the pair with the highest work of separation less the cost of its two cuts, which is the potential's less what the bare slabs gain in DFT. Band edges are those of the unstrained bulk crystals in HSE06, plus any spin–orbit shift from r²SCAN in VASP, lined up by the atoms' potentials in each slab's middle, and followed to the interface along any field there.", "check_against_measurements": {"summary": "The valence offsets were compared with published measurements on 103 pairs, whatever face was measured, and the conduction offsets on 40, many of them derived from measured gaps. They were 0.91 and 0.93 eV off (root mean square). Half of the valence offsets were within 0.38 eV, but 19 missed by over 1 eV, and the worst by 3.9 eV. Sorted afterwards, those with a face that is said to be made neutral by a partly filled plane, or with a warning of a field, did no better than predicting no change, and those with a gap of over 6 eV were about 1.2 eV off. The work and the dipole are unchecked. About a fifth of the library was added after this comparison: most of its magnets, ordered alloys and semimetals, every crystal of over 24 atoms, and those with Pr, Nd or a noble gas.", "properties": {"valence offset": {"bar": "missed, with a mean error in a change of 0.92 eV, against a bar of 0.35 and 1.76 for predicting no change", "least_change_taken_as_resolved": "0.95 eV"}, "conduction offset": {"bar": "missed, with a mean error in a change of 0.70 eV, against a bar of 0.35 and 1.42 for predicting no change", "least_change_taken_as_resolved": "0.95 eV"}}}, "known_limit": "Our DFT code often warns that a k-mesh, which is shifted off Γ, lacks the crystal's symmetry. For 107 bulk crystals with that warning, the HSE06 gaps were within 0.1 eV of VASP's. Its effect on the slabs is untested.", "warnings": ["HSE06 can miss a magnet's gap by over 1 eV. It makes those of iron(III)'s and chromium(III)'s oxides too wide, and those of manganese(II)'s compounds too narrow.", "Nothing tests how far the two crystals would react in time, or whether this interface could be grown. Other faces, endings or oxygen contents can give very different values."], "substrate": {"formula": "Fe2O3", "space_group": "R-3c", "lattice_lengths_A": [4.993, 4.993, 13.698], "face": "(01-12)", "cells_in_the_ending": 1, "outer_planes_before_relaxing": "O₂, Fe₂ at 0.4 Å, O₂ at 1.1 Å, Fe₂ at 1.9 Å", "on_the_relaxed_bare_face": "each element's outermost atom lies at a depth of 0.0 Å for O and 0.4 Å for Fe", "space_group_note": "The group is that without the spins. The cell was relaxed in a magnetic order of lower symmetry.", "hse06_gap_eV": 3.44, "r2scan_rvv10_gap_without_spin_orbit_coupling_eV": 1.54, "spin_orbit_coupling_included": false, "bare_ionisation_energy_eV": 6.96, "bare_electron_affinity_eV": 3.52}, "film": {"formula": "NaAlF4", "space_group": "Cmcm", "lattice_lengths_A": [3.606, 14.765, 5.215], "face": "(010)", "cells_in_the_ending": 1, "outer_planes_before_relaxing": "Na, F₂ at 0.4 Å, AlF at 1.6 Å, F₂ at 2.9 Å", "on_the_relaxed_bare_face": "each element's outermost atom lies at a depth of 0.0 Å for Na, 0.0 Å for F and 1.4 Å for Al", "note": "The lattice lengths are the unstrained crystal's, and the bare levels the strained film's.", "hse06_gap_eV": 9.29, "r2scan_rvv10_gap_without_spin_orbit_coupling_eV": 7.71, "spin_orbit_coupling_included": false, "bare_ionisation_energy_eV": 9.33, "bare_electron_affinity_eV": 0.04}, "fit": "3 cells of NaAlF₄(010) on 2 of Fe₂O₃(01-12), with [001] along [2-1-10], in 53.9 Å² and 228 atoms; the film is strained by −0.2% and −4.3% in the plane and +1.8% along its normal", "values": {"valence_offset_eV": -3.65, "conduction_offset_eV": 2.2, "work_of_separation_J_per_m2": 0.61, "shortest_distance_across_A": 2.2, "interface_dipole_eV": -1.28, "alignment": "straddling (type I), with the lower conduction edge in Fe₂O₃ and the higher valence edge in Fe₂O₃"}, "standard_errors": {}, "definitions": {"valence_offset_eV": "The film's valence edge less the substrate's.", "conduction_offset_eV": "The film's conduction edge less the substrate's.", "work_of_separation_J_per_m2": "The energy to part the interface into two relaxed slabs, with the film still strained.", "shortest_distance_across_A": "The shortest distance between an atom of the substrate and one of the film.", "interface_dipole_eV": "How far joining raises the film's levels against the substrate's, from where a common vacuum level puts them."}, "search": ["the learned potential PET-MAD, with D3's dispersion, relaxed 32 placings, and has a work of separation of 0.73 J/m² for this one", "Fe₂O₃ ends, before relaxing and in one cell of its face, in O₂, Fe₂ at 0.4 Å, O₂ at 1.1 Å, Fe₂ at 1.9 Å", "NaAlF₄ ends, before relaxing and in one cell of its face, in Na, F₂ at 0.4 Å, AlF at 1.6 Å, F₂ at 2.9 Å", "the potential has no spin, and was given Ga in place of Fe"], "other_endings": [], "bonding": "shortest distance across 2.20 Å (Na–O, the film's atom first); contacts within 1.17 times their covalent radii and 0.7 Å of both atoms' shortest: Na–O 7.4 per nm² at 2.20–2.64 Å, Na–Fe 1.9 per nm² at 2.89 Å", "magnetism": ["bulk Fe₂O₃ is antiferromagnetic, with 3.9 µB on Fe, which came lowest from 10 collinear starts in VASP's r²SCAN before it was relaxed, by 102 meV for each magnetic atom; longer and non-collinear orders weren't tried, and the real crystal's may differ", "in our DFT code's spheres, which differ from VASP's, its magnetic atoms nearest the interface have 3.5 to 3.6 µB on Fe, against 3.5 µB on Fe at the bare face; inside the slab they have 3.7 µB on Fe", "Fe₂O₃'s cells are counted as magnetic ones, and its slab's moments needn't cancel", "with spins started as in the bulk, the joined cell has 0.0 µB, and its parts 0.0"], "moments_of_the_structures_atoms_bohr_magnetons": [0.17, -0.17, 3.57, -3.57, 0.0, -0.0, 3.7, -3.7, 0.07, -0.07, 0.01, -0.01, 3.65, -3.65, 0.0, -0.01, 3.69, -3.69, 0.0, -0.0, 0.0, -0.0, 3.69, -3.69, -0.0, 0.0, 3.69, -3.69, 0.0, -0.0, -0.0, -0.0, 3.69, -3.69, -0.0, -0.0, 3.69, -3.69, 0.0, -0.0, 0.0, 0.0, 3.68, -3.69, 0.0, 0.0, 3.62, -3.64, 0.0, -0.01, 0.06, -0.08, 3.68, -3.68, -0.02, 0.01, 3.58, -3.54, 0.15, -0.15, 0.17, -0.17, 3.57, -3.57, 0.0, -0.0, 3.7, -3.7, 0.07, -0.07, 0.01, -0.01, 3.65, -3.65, 0.0, -0.01, 3.69, -3.69, 0.0, -0.0, 0.0, -0.0, 3.69, -3.69, -0.0, 0.0, 3.69, -3.69, 0.0, -0.0, 0.0, 0.0, 3.69, -3.69, 0.0, 0.0, 3.69, -3.69, -0.0, 0.0, -0.0, 0.0, 3.68, -3.68, -0.0, -0.0, 3.67, -3.66, 0.01, -0.0, 0.04, -0.03, 3.71, -3.71, -0.02, 0.03, 3.63, -3.64, 0.14, -0.15, 0.0, 0.0, 0.0, -0.0, 0.0, 0.0, -0.0, 0.0, 0.0, 0.0, 0.0, -0.0, -0.0, 0.0, 0.0, -0.0, 0.0, 0.0, 0.0, 0.0, -0.0, 0.0, 0.0, -0.0, -0.0, -0.0, -0.0, 0.0, 0.0, -0.0, -0.0, -0.0, -0.0, 0.02, -0.0, 0.0, -0.0, -0.0, -0.0, 0.0, 0.0, 0.0, -0.0, 0.0, -0.0, 0.0, 0.0, -0.0, -0.0, 0.0, 0.0, -0.0, 0.0, 0.0, 0.0, 0.0, -0.0, 0.0, 0.0, 0.0, 0.0, 0.0, 0.0, 0.0, 0.0, -0.0, 0.0, 0.0, 0.0, 0.01, 0.0, -0.0, -0.0, -0.0, -0.0, 0.0, 0.0, 0.0, 0.0, 0.0, 0.0, 0.0, 0.0, -0.0, 0.0, 0.0, 0.0, 0.0, -0.0, -0.0, -0.0, 0.0, -0.0, 0.0, 0.0, -0.0, -0.0, 0.0, 0.0, -0.0, -0.0, 0.0, 0.0, -0.0, 0.0, -0.0, -0.03, -0.0], "structure": {"cell_A": [[4.993, 0.0, 0.0], [0.0, 10.799, 0.0], [0.0, 0.0, 56.0]], "symbols": "O O Fe Fe O O Fe Fe O O O O Fe Fe O O Fe Fe O O O O Fe Fe O O Fe Fe O O O O Fe Fe O O Fe Fe O O O O Fe Fe O O Fe Fe O O O O Fe Fe O O Fe Fe O O O O Fe Fe O O Fe Fe O O O O Fe Fe O O Fe Fe O O O O Fe Fe O O Fe Fe O O O O Fe Fe O O Fe Fe O O O O Fe Fe O O Fe Fe O O O O Fe Fe O O Fe Fe O O Na F F Al F F F F Al F F Na Na F F Al F F F F Al F F Na Na F F Al F F F F Al F F Na Na F F Al F F F F Al F F Na Na F F Al F F F F Al F F Na Na F F Al F F F F Al F F Na Na F F Al F F F F Al F F Na Na F F Al F F F F Al F F Na Na F F Al F F F F Al F F Na", "substrate_atoms": 120, "positions_from_the_learned_potential_A": [[0.75, 4.18, 6.68], [1.75, 1.48, 6.68], [2.33, 3.27, 7.1], [0.17, 0.57, 7.1], [4.03, 2.06, 7.64], [3.46, 4.76, 7.64], [4.95, 3.57, 8.45], [2.54, 0.88, 8.45], [1.71, 2.82, 8.89], [0.79, 0.13, 8.89], [3.27, 1.04, 10.23], [4.22, 3.74, 10.23], [0.0, 0.26, 10.61], [2.49, 2.96, 10.61], [1.53, 4.46, 11.33], [0.96, 1.76, 11.33], [2.5, 0.54, 12.11], [0.0, 3.24, 12.11], [4.23, 5.17, 12.46], [3.26, 2.47, 12.46], [0.77, 3.36, 13.87], [1.73, 0.66, 13.87], [2.5, 2.6, 14.22], [4.99, 5.3, 14.22], [4.03, 1.37, 14.99], [3.46, 4.07, 14.99], [0.0, 2.85, 15.76], [2.5, 0.15, 15.76], [1.73, 2.08, 16.11], [0.77, 4.78, 16.11], [3.26, 0.27, 17.52], [4.23, 2.97, 17.52], [4.99, 4.9, 17.87], [2.5, 2.2, 17.87], [1.53, 3.68, 18.64], [0.96, 0.98, 18.64], [2.5, 5.16, 19.42], [0.0, 2.46, 19.42], [4.23, 4.39, 19.77], [3.26, 1.69, 19.77], [0.77, 2.58, 21.18], [1.73, 5.28, 21.18], [2.5, 1.81, 21.53], [4.99, 4.51, 21.53], [4.0, 0.59, 22.25], [3.48, 3.31, 22.24], [0.0, 2.08, 22.97], [2.5, 4.8, 22.99], [1.73, 1.31, 23.37], [0.77, 4.03, 23.37], [3.26, 4.93, 24.7], [4.22, 2.22, 24.67], [0.0, 4.22, 25.12], [2.5, 1.45, 25.11], [1.52, 2.93, 25.92], [0.99, 0.24, 25.99], [2.59, 4.45, 26.47], [4.91, 1.82, 26.42], [4.23, 3.6, 26.86], [3.31, 0.94, 26.86], [0.75, 9.58, 6.68], [1.75, 6.88, 6.68], [2.33, 8.67, 7.1], [0.17, 5.97, 7.1], [4.03, 7.46, 7.64], [3.46, 10.16, 7.64], [4.95, 8.97, 8.45], [2.54, 6.28, 8.45], [1.71, 8.22, 8.89], [0.79, 5.53, 8.89], [3.27, 6.44, 10.23], [4.22, 9.14, 10.23], [0.0, 5.66, 10.61], [2.49, 8.36, 10.61], [1.53, 9.86, 11.33], [0.96, 7.16, 11.33], [2.5, 5.94, 12.11], [0.0, 8.64, 12.11], [4.23, 10.57, 12.46], [3.26, 7.87, 12.46], [0.77, 8.76, 13.87], [1.73, 6.06, 13.87], [2.5, 7.99, 14.22], [4.99, 10.69, 14.22], [4.03, 6.77, 14.99], [3.46, 9.47, 14.99], [0.0, 8.25, 15.76], [2.5, 5.55, 15.76], [1.73, 7.48, 16.11], [0.77, 10.18, 16.11], [3.26, 5.67, 17.52], [4.23, 8.37, 17.52], [4.99, 10.3, 17.87], [2.5, 7.6, 17.87], [1.53, 9.08, 18.64], [0.96, 6.38, 18.64], [2.5, 10.55, 19.42], [0.0, 7.86, 19.42], [4.23, 9.79, 19.77], [3.26, 7.09, 19.77], [0.77, 7.98, 21.18], [1.73, 10.68, 21.18], [2.5, 7.21, 21.53], [4.99, 9.91, 21.53], [4.01, 6.01, 22.26], [3.48, 8.7, 22.26], [4.99, 7.49, 23.03], [2.49, 10.17, 23.01], [1.73, 6.74, 23.41], [0.76, 9.42, 23.41], [3.25, 10.31, 24.74], [4.24, 7.62, 24.77], [4.98, 9.54, 25.19], [2.49, 6.89, 25.19], [1.49, 8.35, 26.05], [1.0, 5.64, 25.99], [2.58, 9.94, 26.61], [4.9, 7.19, 26.65], [4.16, 8.99, 26.97], [3.3, 6.23, 26.92], [1.22, 8.79, 49.32], [2.48, 6.99, 49.25], [4.95, 6.99, 49.29], [3.74, 10.59, 48.03], [3.74, 8.79, 47.96], [0.01, 6.99, 46.73], [2.51, 6.99, 46.69], [1.24, 8.79, 45.46], [1.24, 6.99, 45.41], [2.46, 6.99, 44.14], [0.02, 6.99, 44.14], [3.74, 8.79, 43.73], [1.24, 6.99, 42.17], [2.52, 8.79, 41.76], [4.96, 8.79, 41.77], [3.74, 8.79, 40.49], [3.74, 6.99, 40.45], [4.99, 8.79, 39.2], [2.49, 8.79, 39.19], [1.24, 6.99, 37.94], [1.24, 8.79, 37.9], [2.46, 8.79, 36.62], [0.02, 8.79, 36.63], [3.74, 6.99, 36.22], [1.24, 8.79, 34.65], [2.52, 6.99, 34.25], [4.96, 6.99, 34.25], [3.76, 10.6, 32.96], [3.8, 8.8, 32.93], [4.73, 7.01, 31.47], [2.21, 7.0, 31.91], [1.01, 8.79, 30.44], [1.23, 6.98, 30.39], [2.22, 10.3, 28.89], [4.81, 0.06, 29.4], [3.9, 8.82, 29.21], [1.22, 1.59, 49.32], [2.48, 10.59, 49.25], [4.95, 10.59, 49.29], [3.74, 3.39, 48.03], [3.74, 1.59, 47.96], [0.01, 10.59, 46.73], [2.51, 10.59, 46.69], [1.24, 1.59, 45.46], [1.24, 10.59, 45.41], [2.46, 10.59, 44.14], [0.02, 10.59, 44.14], [3.74, 1.59, 43.73], [1.24, 10.59, 42.17], [2.52, 1.59, 41.76], [4.96, 1.59, 41.77], [3.74, 1.59, 40.49], [3.74, 10.59, 40.45], [4.99, 1.59, 39.2], [2.49, 1.59, 39.19], [1.24, 10.59, 37.94], [1.24, 1.59, 37.9], [2.46, 1.59, 36.62], [0.02, 1.59, 36.63], [3.74, 10.59, 36.22], [1.24, 1.59, 34.65], [2.52, 10.59, 34.25], [4.96, 10.59, 34.25], [3.76, 3.39, 32.96], [3.58, 1.59, 32.88], [0.2, 10.74, 31.84], [2.67, 10.43, 31.49], [1.64, 1.59, 30.38], [1.23, 10.6, 30.36], [2.22, 3.67, 28.94], [4.8, 3.12, 29.48], [3.35, 1.64, 28.93], [1.22, 5.19, 49.32], [2.48, 3.39, 49.25], [4.95, 3.39, 49.29], [3.74, 6.99, 48.03], [3.74, 5.19, 47.96], [0.01, 3.39, 46.73], [2.51, 3.39, 46.69], [1.24, 5.19, 45.46], [1.24, 3.39, 45.41], [2.46, 3.39, 44.14], [0.02, 3.39, 44.14], [3.74, 5.19, 43.73], [1.24, 3.39, 42.17], [2.52, 5.19, 41.76], [4.96, 5.19, 41.77], [3.74, 5.19, 40.49], [3.74, 3.39, 40.45], [4.99, 5.19, 39.2], [2.49, 5.19, 39.19], [1.24, 3.39, 37.94], [1.24, 5.19, 37.9], [2.46, 5.19, 36.62], [0.02, 5.19, 36.63], [3.74, 3.39, 36.22], [1.24, 5.19, 34.65], [2.52, 3.39, 34.25], [4.96, 3.39, 34.25], [3.71, 6.99, 32.97], [3.8, 5.2, 32.92], [0.22, 3.23, 31.88], [2.68, 3.54, 31.51], [0.99, 5.19, 30.47], [1.25, 3.39, 30.39], [2.73, 6.97, 29.54], [0.32, 6.99, 28.8], [3.96, 5.13, 28.91]], "relaxed_positions_A": [[0.75, 4.18, 6.68], [1.75, 1.48, 6.68], [2.33, 3.27, 7.1], [0.17, 0.57, 7.1], [4.03, 2.06, 7.64], [3.46, 4.76, 7.64], [4.95, 3.57, 8.45], [2.54, 0.88, 8.45], [1.71, 2.82, 8.89], [0.79, 0.13, 8.89], [3.27, 1.04, 10.23], [4.22, 3.74, 10.23], [0.0, 0.26, 10.61], [2.49, 2.96, 10.61], [1.53, 4.46, 11.33], [0.96, 1.76, 11.33], [2.5, 0.54, 12.11], [0.0, 3.24, 12.11], [4.23, 5.17, 12.46], [3.26, 2.47, 12.46], [0.77, 3.36, 13.87], [1.73, 0.66, 13.87], [2.5, 2.6, 14.22], [4.99, 5.3, 14.22], [4.03, 1.37, 14.99], [3.46, 4.07, 14.99], [0.0, 2.85, 15.76], [2.5, 0.15, 15.76], [1.73, 2.08, 16.11], [0.77, 4.78, 16.11], [3.26, 0.27, 17.52], [4.23, 2.97, 17.52], [4.99, 4.9, 17.87], [2.5, 2.2, 17.87], [1.53, 3.68, 18.64], [0.96, 0.98, 18.64], [2.5, 5.16, 19.42], [0.0, 2.46, 19.42], [4.23, 4.39, 19.77], [3.26, 1.69, 19.77], [0.77, 2.58, 21.18], [1.73, 5.28, 21.18], [2.5, 1.81, 21.53], [4.99, 4.51, 21.53], [4.02, 0.58, 22.28], [3.46, 3.3, 22.27], [-0.0, 2.07, 23.01], [2.5, 4.78, 23.04], [1.71, 1.3, 23.41], [0.78, 4.02, 23.41], [3.28, 4.87, 24.75], [4.2, 2.17, 24.71], [0.05, 4.22, 25.17], [2.45, 1.44, 25.16], [1.53, 2.95, 25.95], [0.97, 0.26, 26.01], [2.61, 4.43, 26.57], [4.88, 1.81, 26.49], [4.21, 3.55, 26.94], [3.32, 0.9, 26.93], [0.75, 9.58, 6.68], [1.75, 6.88, 6.68], [2.33, 8.67, 7.1], [0.17, 5.97, 7.1], [4.03, 7.46, 7.64], [3.46, 10.16, 7.64], [4.95, 8.97, 8.45], [2.54, 6.28, 8.45], [1.71, 8.22, 8.89], [0.79, 5.53, 8.89], [3.27, 6.44, 10.23], [4.22, 9.14, 10.23], [0.0, 5.66, 10.61], [2.49, 8.36, 10.61], [1.53, 9.86, 11.33], [0.96, 7.16, 11.33], [2.5, 5.94, 12.11], [0.0, 8.64, 12.11], [4.23, 10.57, 12.46], [3.26, 7.87, 12.46], [0.77, 8.76, 13.87], [1.73, 6.06, 13.87], [2.5, 7.99, 14.22], [4.99, 10.69, 14.22], [4.03, 6.77, 14.99], [3.46, 9.47, 14.99], [0.0, 8.25, 15.76], [2.5, 5.55, 15.76], [1.73, 7.48, 16.11], [0.77, 10.18, 16.11], [3.26, 5.67, 17.52], [4.23, 8.37, 17.52], [4.99, 10.3, 17.87], [2.5, 7.6, 17.87], [1.53, 9.08, 18.64], [0.96, 6.38, 18.64], [2.5, 10.55, 19.42], [0.0, 7.86, 19.42], [4.23, 9.79, 19.77], [3.26, 7.09, 19.77], [0.77, 7.98, 21.18], [1.73, 10.68, 21.18], [2.5, 7.21, 21.53], [4.99, 9.91, 21.53], [4.03, 6.0, 22.28], [3.46, 8.68, 22.29], [4.99, 7.47, 23.08], [2.5, 10.15, 23.06], [1.72, 6.72, 23.45], [0.77, 9.41, 23.45], [3.27, 10.25, 24.79], [4.21, 7.57, 24.82], [5.03, 9.54, 25.23], [2.44, 6.89, 25.24], [1.52, 8.37, 26.08], [0.97, 5.66, 26.03], [2.61, 9.92, 26.69], [4.86, 7.17, 26.71], [4.15, 8.94, 27.05], [3.3, 6.17, 27.0], [1.23, 8.79, 49.35], [2.48, 6.99, 49.28], [4.95, 6.99, 49.32], [3.74, 10.59, 48.06], [3.74, 8.79, 47.99], [0.02, 6.99, 46.76], [2.51, 6.99, 46.72], [1.24, 8.79, 45.49], [1.25, 6.99, 45.44], [2.46, 6.99, 44.17], [0.02, 6.99, 44.17], [3.74, 8.79, 43.76], [1.24, 6.99, 42.2], [2.52, 8.79, 41.79], [4.96, 8.79, 41.8], [3.74, 8.79, 40.52], [3.74, 6.99, 40.48], [4.99, 8.79, 39.23], [2.5, 8.79, 39.22], [1.24, 6.99, 37.97], [1.25, 8.79, 37.93], [2.46, 8.79, 36.65], [0.02, 8.79, 36.66], [3.74, 6.99, 36.25], [1.24, 8.79, 34.68], [2.52, 6.99, 34.28], [4.96, 6.99, 34.28], [3.76, 10.6, 32.99], [3.8, 8.79, 32.95], [4.73, 7.01, 31.51], [2.22, 7.0, 31.94], [1.02, 8.79, 30.49], [1.23, 6.98, 30.43], [2.24, 10.3, 28.96], [4.83, 0.05, 29.42], [3.9, 8.81, 29.31], [1.23, 1.59, 49.35], [2.48, 10.59, 49.28], [4.95, 10.59, 49.32], [3.74, 3.39, 48.06], [3.74, 1.59, 47.99], [0.02, 10.59, 46.76], [2.51, 10.59, 46.72], [1.24, 1.59, 45.49], [1.25, 10.59, 45.44], [2.46, 10.59, 44.17], [0.02, 10.59, 44.17], [3.74, 1.59, 43.76], [1.24, 10.59, 42.2], [2.52, 1.59, 41.79], [4.96, 1.59, 41.8], [3.74, 1.59, 40.52], [3.74, 10.59, 40.48], [4.99, 1.59, 39.23], [2.5, 1.59, 39.22], [1.24, 10.59, 37.97], [1.25, 1.59, 37.93], [2.46, 1.59, 36.65], [0.02, 1.59, 36.66], [3.74, 10.59, 36.25], [1.24, 1.59, 34.68], [2.52, 10.59, 34.28], [4.96, 10.59, 34.28], [3.77, 3.39, 33.0], [3.58, 1.59, 32.91], [0.19, 10.74, 31.87], [2.67, 10.43, 31.53], [1.64, 1.59, 30.41], [1.24, 10.6, 30.4], [2.23, 3.65, 28.97], [4.82, 3.13, 29.5], [3.36, 1.64, 29.0], [1.23, 5.19, 49.35], [2.48, 3.39, 49.28], [4.95, 3.39, 49.32], [3.74, 6.99, 48.06], [3.74, 5.19, 47.99], [0.02, 3.39, 46.76], [2.51, 3.39, 46.72], [1.24, 5.19, 45.49], [1.25, 3.39, 45.44], [2.46, 3.39, 44.17], [0.02, 3.39, 44.17], [3.74, 5.19, 43.76], [1.24, 3.39, 42.2], [2.52, 5.19, 41.79], [4.96, 5.19, 41.8], [3.74, 5.19, 40.52], [3.74, 3.39, 40.48], [4.99, 5.19, 39.23], [2.5, 5.19, 39.22], [1.24, 3.39, 37.97], [1.25, 5.19, 37.93], [2.46, 5.19, 36.65], [0.02, 5.19, 36.66], [3.74, 3.39, 36.25], [1.24, 5.19, 34.68], [2.52, 3.39, 34.28], [4.96, 3.39, 34.28], [3.71, 6.99, 33.0], [3.81, 5.19, 32.95], [0.23, 3.23, 31.91], [2.69, 3.54, 31.54], [1.01, 5.19, 30.5], [1.25, 3.39, 30.43], [2.71, 6.98, 29.56], [0.29, 6.99, 28.89], [3.96, 5.14, 29.03]], "largest_force_eV_per_A": 0.035}, "run_times": ["structure search with the learned potential PET-MAD and D3 (228 atoms): 693 s on 16 vCPUs (AMD EPYC).", "r²SCAN+rVV10 potentials and edges of a bulk crystal in our DFT code, 2 runs (10 to 12 atoms): 8 s each on 16 vCPUs (AMD EPYC, Intel Xeon).", "HSE06 band edges of a bulk crystal in our DFT code, 2 runs (10 to 12 atoms): 6 to 16 s each on 16 vCPUs (AMD EPYC).", "r²SCAN+rVV10 relaxation of a slab in our DFT code (228 atoms): 1,860 s on 60 vCPUs (Intel Xeon).", "r²SCAN+rVV10 single point of a slab in our DFT code (228 atoms): 276 s on 60 vCPUs (Intel Xeon).", "r²SCAN+rVV10 relaxation of a slab in our DFT code, 2 runs (108 to 120 atoms): 76 to 350 s each on 16 vCPUs (Intel Xeon).", "r²SCAN+rVV10 single point of a slab in our DFT code, 2 runs (108 to 120 atoms): 48 to 74 s each on 16 vCPUs (AMD EPYC, Intel Xeon)."]}